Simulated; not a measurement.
{"series": "Selective deposition: each precursor on a layer of Et₂S [diethyl sulfide] on bare Cu(111)", "what_changes": "the precursor", "about": "These values are gathered from the members' own records, and the series may have further members that aren't given here. A pair of members is compared in the methods that have both. The methods disagree on it if two put it in opposite orders, each by more than any stated margin, and it's otherwise too close to tell if one is within that margin. Signs are counted likewise. A percentage is null where the mean size is within the margin. Agreement between methods doesn't show that they're right.", "quantities": [{"quantity": "the whole precursor's adsorption energy on the full layer, in eV", "methods_and_checks": ["Plane-wave PAW DFT on slabs in the DFT code. Learned potentials proposed the structures, r²SCAN+rVV10 converged them, and any other method is a single point on those. Energies have no zero-point terms. Each member has the fastest of its searched reactions, by transition-state theory at 250 °C and 10 Pa, so the sort can change along the series. A product can fall back until its by-product leaves, or until a further step uses it up, which is assumed to take a second. An H atom that splits off an arriving molecule on a metal is assumed not to return. The layer is one packing in a small periodic cell, on an ideal slab, and a missing molecule repeats in every cell. A real layer has a range of gaps, and boundaries and dirt, and can spread aside to make room. A co-reactant can also change it, as by hydrolysing a silane's remaining ligands. So these numbers don't say whether a real film grows. No barrier in a layer has been checked against a measurement. Forty cases on layers were searched again, from another seed and with twice the effort. In r²SCAN+rVV10, 76 bound states moved by 0.06 eV on average (5% of the binding), and three were lower by 0.2 to 0.9 eV. 126 reactions' tops moved by 0.15 eV (13% of their mean distance from the gas's level): 12 were lower by 0.2 to 1.3 eV, and 14 higher by 0.2 to 1.0. So the fastest rate at 250 °C moved over a hundredfold on 17 of 75 faces. Both searches share their potentials and their rules for sites, and can miss the same path. These are calculated steps on ideal slabs, and no forecast of whether or where a film grows, even where the methods agree. A rule that we built on such steps called 22 of 50 published cases of selective deposition rightly (44%), where always saying “no selectivity” gets 25."], "members": [{"member": "Hf(NMe₂)₄ [tetrakis(dimethylamido)hafnium]", "r²SCAN+rVV10": -0.76, "rev-vdW-DF2": -0.64, "optB88-vdW": -0.93}, {"member": "HfCl₄ [hafnium tetrachloride]", "r²SCAN+rVV10": -1.12, "rev-vdW-DF2": -0.7, "optB88-vdW": -0.84}, {"member": "HfCp(NMe₂)₃ [(cyclopentadienyl)tris(dimethylamido)hafnium]", "r²SCAN+rVV10": -0.74, "rev-vdW-DF2": -0.65, "optB88-vdW": -0.94}, {"member": "Ru(EtCp)₂ [bis(ethylcyclopentadienyl)ruthenium]", "r²SCAN+rVV10": -0.65, "rev-vdW-DF2": -0.6, "optB88-vdW": -0.86}, {"member": "Ru(tmm)(CO)₃ [tricarbonyl(trimethylenemethane)ruthenium]", "r²SCAN+rVV10": -0.4, "rev-vdW-DF2": -0.32, "optB88-vdW": -0.5}, {"member": "RuO₄ [ruthenium tetroxide]", "r²SCAN+rVV10": -3.73, "rev-vdW-DF2": -2.65, "optB88-vdW": -2.75}], "agreement": {"margin": 0.1, "all methods": {"on_each_member's_sign": {"agree": 6, "disagree": 0}, "on_each_pair's_order": {"agree": 9, "disagree": 0, "too_close_to_tell": 6}}, "rev-vdW-DF2 against r²SCAN+rVV10": {"on_each_member's_sign": {"agree": 6, "disagree": 0}, "on_each_pair's_order": {"agree": 9, "disagree": 0, "too_close_to_tell": 6}, "mean_difference": 0.307, "mean_absolute_difference_as_percent_of_the_mean_size": 24.9, "mean_absolute_difference_in_changes_between_members_as_percent_of_their_mean_size": 34.3}, "optB88-vdW against r²SCAN+rVV10": {"on_each_member's_sign": {"agree": 6, "disagree": 0}, "on_each_pair's_order": {"agree": 9, "disagree": 0, "too_close_to_tell": 6}, "mean_difference": 0.0967, "mean_absolute_difference_as_percent_of_the_mean_size": 26.2, "mean_absolute_difference_in_changes_between_members_as_percent_of_their_mean_size": 41.3}}}, {"quantity": "the energy of the fastest reaction's top on the full layer, from the reactants, in eV", "methods_and_checks": ["Plane-wave PAW DFT on slabs in the DFT code. Learned potentials proposed the structures, r²SCAN+rVV10 converged them, and any other method is a single point on those. Energies have no zero-point terms. Each member has the fastest of its searched reactions, by transition-state theory at 250 °C and 10 Pa, so the sort can change along the series. A product can fall back until its by-product leaves, or until a further step uses it up, which is assumed to take a second. An H atom that splits off an arriving molecule on a metal is assumed not to return. The layer is one packing in a small periodic cell, on an ideal slab, and a missing molecule repeats in every cell. A real layer has a range of gaps, and boundaries and dirt, and can spread aside to make room. A co-reactant can also change it, as by hydrolysing a silane's remaining ligands. So these numbers don't say whether a real film grows. No barrier in a layer has been checked against a measurement. Forty cases on layers were searched again, from another seed and with twice the effort. In r²SCAN+rVV10, 76 bound states moved by 0.06 eV on average (5% of the binding), and three were lower by 0.2 to 0.9 eV. 126 reactions' tops moved by 0.15 eV (13% of their mean distance from the gas's level): 12 were lower by 0.2 to 1.3 eV, and 14 higher by 0.2 to 1.0. So the fastest rate at 250 °C moved over a hundredfold on 17 of 75 faces. Both searches share their potentials and their rules for sites, and can miss the same path. These are calculated steps on ideal slabs, and no forecast of whether or where a film grows, even where the methods agree. A rule that we built on such steps called 22 of 50 published cases of selective deposition rightly (44%), where always saying “no selectivity” gets 25."], "members": [{"member": "Hf(NMe₂)₄ [tetrakis(dimethylamido)hafnium]", "note": "Hf(NMe₂)₄ → C₈H₂₃HfN₄* + H*, by C–H scission. Its product has a HfC₈H₂₃N₄ with no bond to the face or the layer. Whether that would stay wasn't calculated. Somewhere on its path inhibitors have moved across the face, with no barrier calculated for that.", "r²SCAN+rVV10": 0.76, "rev-vdW-DF2": 1.04, "optB88-vdW": 0.81}, {"member": "HfCl₄ [hafnium tetrachloride]", "note": "HfCl₄ → HfCl₃* + Cl*. Somewhere on its path inhibitors have moved across the face, with no barrier calculated for that.", "r²SCAN+rVV10": -0.85, "rev-vdW-DF2": -0.38, "optB88-vdW": -0.47}, {"member": "HfCp(NMe₂)₃ [(cyclopentadienyl)tris(dimethylamido)hafnium]", "note": "HfCp(NMe₂)₃ → C₁₁H₂₂HfN₃* + H*, by C–H scission. Its product has a HfC₁₁H₂₂N₃ with no bond to the face or the layer. Whether that would stay wasn't calculated.", "r²SCAN+rVV10": 0.69, "rev-vdW-DF2": 0.8, "optB88-vdW": 0.49}, {"member": "Ru(EtCp)₂ [bis(ethylcyclopentadienyl)ruthenium]", "note": "Ru(EtCp)₂ → C₁₄H₁₇Ru* + H*, by C–H scission. Somewhere on its path inhibitors have moved across the face, with no barrier calculated for that.", "r²SCAN+rVV10": 1.08, "rev-vdW-DF2": 1.25, "optB88-vdW": 1.04}, {"member": "Ru(tmm)(CO)₃ [tricarbonyl(trimethylenemethane)ruthenium]", "note": "[C₄H₉S]* + Ru(tmm)(CO)₃ → [C₄H₉S]Ru(tmm)(CO)₂* + CO, where the inhibitor's group is in square brackets.", "r²SCAN+rVV10": 1.23, "rev-vdW-DF2": 1.36, "optB88-vdW": 1.08}, {"member": "RuO₄ [ruthenium tetroxide]", "note": "RuO₄ → RuO₃* + O*. Its top is a constrained structure, and no saddle. Somewhere on its path inhibitors have moved across the face, with no barrier calculated for that.", "r²SCAN+rVV10": -3.14, "rev-vdW-DF2": -1.97, "optB88-vdW": -2.04}], "agreement": {"margin": 0.1, "all methods": {"on_each_member's_sign": {"agree": 6, "disagree": 0}, "on_each_pair's_order": {"agree": 13, "disagree": 0, "too_close_to_tell": 2}}, "rev-vdW-DF2 against r²SCAN+rVV10": {"on_each_member's_sign": {"agree": 6, "disagree": 0}, "on_each_pair's_order": {"agree": 14, "disagree": 0, "too_close_to_tell": 1}, "mean_difference": 0.388, "mean_absolute_difference_as_percent_of_the_mean_size": 30.1, "mean_absolute_difference_in_changes_between_members_as_percent_of_their_mean_size": 23.2}, "optB88-vdW against r²SCAN+rVV10": {"on_each_member's_sign": {"agree": 6, "disagree": 0}, "on_each_pair's_order": {"agree": 13, "disagree": 0, "too_close_to_tell": 2}, "mean_difference": 0.19, "mean_absolute_difference_as_percent_of_the_mean_size": 24.8, "mean_absolute_difference_in_changes_between_members_as_percent_of_their_mean_size": 29.5}}}, {"quantity": "the whole precursor's adsorption energy on the layer with one molecule missing, in eV", "methods_and_checks": ["Plane-wave PAW DFT on slabs in the DFT code. Learned potentials proposed the structures, r²SCAN+rVV10 converged them, and any other method is a single point on those. Energies have no zero-point terms. Each member has the fastest of its searched reactions, by transition-state theory at 250 °C and 10 Pa, so the sort can change along the series. A product can fall back until its by-product leaves, or until a further step uses it up, which is assumed to take a second. An H atom that splits off an arriving molecule on a metal is assumed not to return. The layer is one packing in a small periodic cell, on an ideal slab, and a missing molecule repeats in every cell. A real layer has a range of gaps, and boundaries and dirt, and can spread aside to make room. A co-reactant can also change it, as by hydrolysing a silane's remaining ligands. So these numbers don't say whether a real film grows. No barrier in a layer has been checked against a measurement. Forty cases on layers were searched again, from another seed and with twice the effort. In r²SCAN+rVV10, 76 bound states moved by 0.06 eV on average (5% of the binding), and three were lower by 0.2 to 0.9 eV. 126 reactions' tops moved by 0.15 eV (13% of their mean distance from the gas's level): 12 were lower by 0.2 to 1.3 eV, and 14 higher by 0.2 to 1.0. So the fastest rate at 250 °C moved over a hundredfold on 17 of 75 faces. Both searches share their potentials and their rules for sites, and can miss the same path. These are calculated steps on ideal slabs, and no forecast of whether or where a film grows, even where the methods agree. A rule that we built on such steps called 22 of 50 published cases of selective deposition rightly (44%), where always saying “no selectivity” gets 25."], "members": [{"member": "Hf(NMe₂)₄ [tetrakis(dimethylamido)hafnium]", "r²SCAN+rVV10": -1.04, "rev-vdW-DF2": -0.85, "optB88-vdW": -1.19}, {"member": "HfCl₄ [hafnium tetrachloride]", "r²SCAN+rVV10": -1.58, "rev-vdW-DF2": -1.1, "optB88-vdW": -1.23}, {"member": "HfCp(NMe₂)₃ [(cyclopentadienyl)tris(dimethylamido)hafnium]", "r²SCAN+rVV10": -0.99, "rev-vdW-DF2": -0.8, "optB88-vdW": -1.17}, {"member": "Ru(EtCp)₂ [bis(ethylcyclopentadienyl)ruthenium]", "r²SCAN+rVV10": -1.06, "rev-vdW-DF2": -0.84, "optB88-vdW": -1.18}, {"member": "Ru(tmm)(CO)₃ [tricarbonyl(trimethylenemethane)ruthenium]", "r²SCAN+rVV10": -0.88, "rev-vdW-DF2": -0.22, "optB88-vdW": -0.27}, {"member": "RuO₄ [ruthenium tetroxide]", "r²SCAN+rVV10": -4.0, "rev-vdW-DF2": -2.95, "optB88-vdW": -3.11}], "agreement": {"margin": 0.1, "all methods": {"on_each_member's_sign": {"agree": 6, "disagree": 0}, "on_each_pair's_order": {"agree": 9, "disagree": 0, "too_close_to_tell": 6}}, "rev-vdW-DF2 against r²SCAN+rVV10": {"on_each_member's_sign": {"agree": 6, "disagree": 0}, "on_each_pair's_order": {"agree": 12, "disagree": 0, "too_close_to_tell": 3}, "mean_difference": 0.465, "mean_absolute_difference_as_percent_of_the_mean_size": 29.2, "mean_absolute_difference_in_changes_between_members_as_percent_of_their_mean_size": 34.3}, "optB88-vdW against r²SCAN+rVV10": {"on_each_member's_sign": {"agree": 6, "disagree": 0}, "on_each_pair's_order": {"agree": 9, "disagree": 0, "too_close_to_tell": 6}, "mean_difference": 0.233, "mean_absolute_difference_as_percent_of_the_mean_size": 24.1, "mean_absolute_difference_in_changes_between_members_as_percent_of_their_mean_size": 46.6}}}, {"quantity": "the energy of the fastest reaction's top on the layer with one molecule missing, from the reactants, in eV", "methods_and_checks": ["Plane-wave PAW DFT on slabs in the DFT code. Learned potentials proposed the structures, r²SCAN+rVV10 converged them, and any other method is a single point on those. Energies have no zero-point terms. Each member has the fastest of its searched reactions, by transition-state theory at 250 °C and 10 Pa, so the sort can change along the series. A product can fall back until its by-product leaves, or until a further step uses it up, which is assumed to take a second. An H atom that splits off an arriving molecule on a metal is assumed not to return. The layer is one packing in a small periodic cell, on an ideal slab, and a missing molecule repeats in every cell. A real layer has a range of gaps, and boundaries and dirt, and can spread aside to make room. A co-reactant can also change it, as by hydrolysing a silane's remaining ligands. So these numbers don't say whether a real film grows. No barrier in a layer has been checked against a measurement. Forty cases on layers were searched again, from another seed and with twice the effort. In r²SCAN+rVV10, 76 bound states moved by 0.06 eV on average (5% of the binding), and three were lower by 0.2 to 0.9 eV. 126 reactions' tops moved by 0.15 eV (13% of their mean distance from the gas's level): 12 were lower by 0.2 to 1.3 eV, and 14 higher by 0.2 to 1.0. So the fastest rate at 250 °C moved over a hundredfold on 17 of 75 faces. Both searches share their potentials and their rules for sites, and can miss the same path. These are calculated steps on ideal slabs, and no forecast of whether or where a film grows, even where the methods agree. A rule that we built on such steps called 22 of 50 published cases of selective deposition rightly (44%), where always saying “no selectivity” gets 25."], "members": [{"member": "Hf(NMe₂)₄ [tetrakis(dimethylamido)hafnium]", "note": "Hf(NMe₂)₄ → C₈H₂₃HfN₄* + H*, by C–H scission.", "r²SCAN+rVV10": 0.05, "rev-vdW-DF2": 0.3, "optB88-vdW": 0.0}, {"member": "HfCl₄ [hafnium tetrachloride]", "note": "HfCl₄ → HfCl₃* + Cl*. Somewhere on its path inhibitors have moved across the face, with no barrier calculated for that.", "r²SCAN+rVV10": -1.43, "rev-vdW-DF2": -0.88, "optB88-vdW": -0.97}, {"member": "HfCp(NMe₂)₃ [(cyclopentadienyl)tris(dimethylamido)hafnium]", "note": "HfCp(NMe₂)₃ → C₁₁H₂₂HfN₃* + H*, by C–H scission.", "r²SCAN+rVV10": -0.13, "rev-vdW-DF2": 0.07, "optB88-vdW": -0.23}, {"member": "Ru(EtCp)₂ [bis(ethylcyclopentadienyl)ruthenium]", "note": "Ru(EtCp)₂ → C₁₄H₁₇Ru* + H*, by C–H scission. Somewhere on its path inhibitors have moved across the face, with no barrier calculated for that.", "r²SCAN+rVV10": 0.29, "rev-vdW-DF2": 0.7, "optB88-vdW": 0.49}, {"member": "Ru(tmm)(CO)₃ [tricarbonyl(trimethylenemethane)ruthenium]", "note": "Ru(tmm)(CO)₃ → Ru(tmm)(CO)₂* + CO*. Somewhere on its path inhibitors have moved across the face, with no barrier calculated for that.", "r²SCAN+rVV10": -0.56, "rev-vdW-DF2": 0.18, "optB88-vdW": 0.16}, {"member": "RuO₄ [ruthenium tetroxide]", "note": "RuO₄ → RuO₃* + O*.", "r²SCAN+rVV10": -3.19, "rev-vdW-DF2": -2.13, "optB88-vdW": -2.29}], "agreement": {"margin": 0.1, "all methods": {"on_each_member's_sign": {"agree": 3, "disagree": 1, "too_close_to_tell": 2}, "on_each_pair's_order": {"agree": 13, "disagree": 2}}, "rev-vdW-DF2 against r²SCAN+rVV10": {"on_each_member's_sign": {"agree": 3, "disagree": 1, "too_close_to_tell": 2}, "on_each_pair's_order": {"agree": 14, "disagree": 1}, "mean_difference": 0.535, "mean_absolute_difference_as_percent_of_the_mean_size": 56.8, "mean_absolute_difference_in_changes_between_members_as_percent_of_their_mean_size": 26.5}, "optB88-vdW against r²SCAN+rVV10": {"on_each_member's_sign": {"agree": 4, "disagree": 1, "too_close_to_tell": 1}, "on_each_pair's_order": {"agree": 13, "disagree": 2}, "mean_difference": 0.355, "mean_absolute_difference_as_percent_of_the_mean_size": 43.0, "mean_absolute_difference_in_changes_between_members_as_percent_of_their_mean_size": 34.0}}}]}